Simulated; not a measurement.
{"reaction": "RuF5 + SiH(CH3)3 → RuHF4 + SiF(CH3)3", "what": "Exchange of ligands in the gas: F on Ru changes places with H on the Si of SiH(CH3)3.", "about": "One reaction of two uncharged molecules in the gas. The first is a precursor for atomic layer or chemical vapour deposition, a fragment of one or the product of its earlier exchanges, and the other a co-reactant, etchant, by-product or radical that it may meet. Such reactions run where doses overlap, and are only analogues of those on a surface. The reaction was listed by rule, so the same pair may react faster in another way, and its molecules may never have been made. Each is taken as a monomer, though some, such as BH3 and many of Al's, dimerise. Formulas show which atoms are joined, and no multiple bonds.", "method": {"program": "PySCF 2.15.1, in Gaussian basis sets with density fitting. Elements beyond Kr have scalar-relativistic core potentials, and lighter ones no relativity.", "search": "The learned potential OrbMol-v2 searched each molecule's shapes, conformers and spins. It sought the path from random guesses with the bonds half made, and by drawing the free molecules together, and followed each saddle down on both sides. Isomers of one complex are taken to interconvert freely.", "structures": "The lowest few forms of each molecule and the lowest path's saddles were relaxed in ωB97X-D3(BJ), in def2-TZVP with def2-SVP on C and H. So were that path's intermediates, and the reactants' complex and the deepest one where the potential binds them by over 34 kJ/mol, in one whole spin. That functional also gave the harmonic vibrations (by finite differences), the dipoles, the Mayer bond orders and the Hirshfeld charges, whose free atoms are spherical, spin-restricted Hartree–Fock ones.", "energies": "Single points on those structures in def2-TZVPD, with no counterpoise correction. ωB97M-V is the main method, and each molecule has the spin that is lowest in it. Open shells are unrestricted, and so is a singlet saddle, pair's complex or molecule with a partly filled d shell, where ωB97X-D3(BJ) finds that lower. Those states were tested for stability only in that functional, from which the others start. The d⁰ molecules of Cr, Ru and Os were tested too, unless a doubt says otherwise, but are taken as open shells only where all four functionals prefer that by 8 kJ/mol or more, since exact exchange favours it. Other singlet molecules are restricted and untested. r²SCAN has no exact exchange, and usually puts barriers too low. Spin–orbit coupling is left out, but for the levels of free O, OH and halogen atoms, which are from separate first-order PBE0 runs in our DFT code.", "CCSD(T)": "On restricted Hartree–Fock orbitals with a frozen core, in def2-TZVPP, plus MP2's change on going to def2-QZVPP. It isn't extrapolated to a complete basis. Transition metals' outer s and p shells, and the d shells of Ga to Br and In to I, are correlated in these valence bases with no counterpoise correction, which overbinds their saddles and complexes (by up to 26 kJ/mol, or 39%, in a few tests in MP2).", "thermal_terms": "Ideal gases at 1 bar, of rigid rotors with unscaled harmonic vibrations, each in one conformer. The entropy of modes under about 100 cm⁻¹ is damped by Grimme's formula. All the methods share these terms.", "rates": "Transition-state theory from the free reactants over each saddle, with Eckart's tunnelling. That is in series with their meeting, as hard spheres 5 Å across, and with the products' parting, by detailed balance with such a meeting (or for a single product, with its falling apart at kT/h). They're forward rates, in the limit of high pressure, with any complex in a steady state. An error of 10 kJ/mol changes one eightfold at 300 °C. The shared entropies' error can be tenfold too, and isn't in the spread."}, "known_errors": ["Against measurements on small molecules, ωB97M-V missed three of our five marks. Its reaction enthalpies are off by 7 kJ/mol on average (8%) in 27 cases with no transition metal, which passed, and by 20 (24%) in 14 with one, which missed. Its 16 rates of abstraction are off threefold on average, which passed. Its 12 other rates are off twentyfold, and their changes between like cases by 106%, which missed. The worst are its only two of transition metals: Ti(NMe2)4 with NH3 is ten million times too slow, for no known reason, and Fe(CO)4 with H2, which changes spin, 20,000 times too fast. Its 20 activation energies are off by 7 kJ/mol (42%), which missed. In that order CCSD(T), which lacks that Ti case, is off by 6%, 16%, elevenfold, eightfold and 21%. Four more cases have no calculated rate. Nearly all the rates are of silanes and germanes, and none is of Mo, W, Ru, Rh or Ir, nor of an exchange between centres, a silylation, an addition to an oxo or a transfer of O.", "In 47 random cases with a rate, most of them small, a separate search from other random starts gave one over ten times higher in 1 (2%), by 300,000 times, and over ten times lower in 2.", "DFT refines only the potential's lowest saddle for a stage, unless that fails. "], "molecules": {"RuF5": {"spin": "quartet", "reacting_bonds": ["Ru–F 1.83 Å, order 0.89"], "charges_e": ["Ru +1.02"], "dipole_D": 0.68, "symmetry_number": 4}, "SiH(CH3)3": {"spin": "singlet", "reacting_bonds": ["Si–H 1.49 Å, order 0.94"], "charges_e": ["Si +0.36"], "dipole_D": 0.64, "symmetry_number": 3}, "RuHF4": {"spin": "quartet", "reacting_bonds": ["Ru–H 1.55 Å, order 0.93"], "charges_e": ["Ru +0.88"], "dipole_D": 0.58, "symmetry_number": 4}, "SiF(CH3)3": {"spin": "singlet", "reacting_bonds": ["Si–F 1.62 Å, order 1.07"], "charges_e": ["Si +0.45"], "dipole_D": 1.9, "symmetry_number": 3}}, "reaction_enthalpy_at_298_K_kJ_mol": {"ωB97M-V": -249.7, "PW6B95-D3(BJ)": -239.7, "PBE0-D3(BJ)": -234.4, "r²SCAN-D4": -217.1, "CCSD(T)": -254.7, "range": "37.6 kJ/mol, 16% of their mean size", "signs": "agree"}, "of_which_zero_point_kJ_mol": -1.0, "reaction_entropy_at_298_K_J_mol_K": 3.2, "ωB97M-V_reaction_free_energy_at_1_bar_kJ_mol": {"100 °C": -250.8, "200 °C": -251.0, "300 °C": -251.2, "400 °C": -251.4}, "paths": [{"whole_spin": "quartet", "tries": 176, "path": "The lowest found. A lower one may exist.", "stages": [{"saddle_between": "the reactants' complex and the products' complex, by descents on the potential, whose saddle is like this one", "imaginary_mode_cm-1": "207i", "enthalpy_over_the_free_reactants_at_298_K_kJ_mol": {"ωB97M-V": -101.8, "PW6B95-D3(BJ)": -99.5, "PBE0-D3(BJ)": -96.8, "r²SCAN-D4": -99.7, "range": "5.0 kJ/mol, 5% of their mean size", "signs": "agree"}, "of_which_zero_point_kJ_mol": 4.9, "entropy_at_298_K_J_mol_K": -176.2, "parting": ["Ru–F 1.94 Å, order 0.53", "Si–H 1.81 Å, order 0.29"], "forming": ["Ru–H 1.67 Å, order 0.61", "Si–F 2.12 Å, order 0.33"], "other_bonds_between_the_two": ["Ru–Si 2.97 Å, order 0.18"], "charge_on_the_first_reactants_atoms_e": -0.27, "spin_on_them": 3.01, "structure_Å": "Ru 0.00 0.00 0.00; F -0.15 1.57 -1.12; F -1.83 -0.20 -0.14; F 0.07 -1.26 1.31; F 0.35 -1.11 -1.44; F 1.78 0.42 0.26; C -0.79 3.08 2.35; H -1.00 4.15 2.54; H 0.11 2.81 2.92; H -1.64 2.50 2.73; Si -0.55 2.87 0.51; H -0.33 1.18 1.13; C -2.17 3.16 -0.33; H -2.81 2.27 -0.22; H -2.69 4.01 0.16; H -2.05 3.37 -1.40; C 1.01 3.72 0.01; H 1.09 4.67 0.57; H 1.04 3.92 -1.07; H 1.87 3.09 0.28"}], "lowest_complexes_found": [{"what": "the products' complex", "enthalpy_over_the_free_reactants_at_298_K_kJ_mol": {"ωB97M-V": -282.1, "PW6B95-D3(BJ)": -271.0, "PBE0-D3(BJ)": -268.6, "r²SCAN-D4": -244.7, "range": "37.4 kJ/mol, 14% of their mean size", "signs": "agree"}, "entropy_at_298_K_J_mol_K": -132.2, "parting": ["Ru–F 3.17 Å, order 0.02", "Si–H 2.84 Å, order 0.00"], "forming": ["Ru–H 1.58 Å, order 0.79", "Si–F 1.67 Å, order 0.87"], "charge_on_the_first_reactants_atoms_e": -0.34, "spin_on_them": 3.02}, {"what": "the reactants' complex", "enthalpy_over_the_free_reactants_at_298_K_kJ_mol": {"ωB97M-V": -121.0, "PW6B95-D3(BJ)": -123.3, "PBE0-D3(BJ)": -122.7, "r²SCAN-D4": -128.2, "range": "7.2 kJ/mol, 6% of their mean size", "signs": "agree"}, "entropy_at_298_K_J_mol_K": -156.3, "parting": ["Ru–F 1.85 Å, order 0.80", "Si–H 1.58 Å, order 0.48"], "forming": ["Ru–H 1.76 Å, order 0.41", "Si–F 3.01 Å, order 0.00"], "other_bonds_between_the_two": ["Ru–Si 3.10 Å, order 0.21"], "charge_on_the_first_reactants_atoms_e": -0.28, "spin_on_them": 3.01}]}], "rates": {"°C": [100, 200, 300, 400], "log10_rate_constant_cm3_per_molecule_and_s": {"ωB97M-V": [-9.5, -9.5, -9.4, -9.4], "PW6B95-D3(BJ)": [-9.5, -9.5, -9.4, -9.4], "PBE0-D3(BJ)": [-9.5, -9.5, -9.4, -9.4], "r²SCAN-D4": [-9.5, -9.5, -9.4, -9.4], "range": [0.0, 0.0, 0.0, 0.0]}, "ωB97M-V_log10_chance_per_collision": [0.0, 0.0, 0.0, 0.0], "ωB97M-V_limited_at_300_°C_by": "the reactants' meeting, so this is only a ceiling, and the need to line up can make the real rate far lower", "ωB97M-V_tunnelling_factor_at_the_highest_saddle": [1.0, 1.0, 1.0, 1.0]}, "doubts": ["Some of these results are doubtful; see the notes after them."], "notes_on_the_results": {"doubts": ["Its highest saddle lies below the free reactants in electronic energy, where transition-state theory overstates the rate. No barrier was sought on the way into the complex before it."]}, "run_times": ["search over shapes, conformers and spins, with the learned potential OrbMol-v2, 4 runs (6 to 14 atoms): 17 to 32 s each on 4 vCPUs (AMD EPYC, Intel Xeon).", "ωB97X-D3(BJ) relaxations and vibrations, and single points in four functionals, in PySCF, 2 runs (6 atoms): 1,166 to 4,537 s each on 16 vCPUs (AMD EPYC).", "ωB97X-D3(BJ) relaxations and vibrations, and single points in four functionals, in PySCF (14 atoms): 213 s on 4 vCPUs (AMD EPYC).", "ωB97X-D3(BJ) relaxations and vibrations, and single points in four functionals, in PySCF (14 atoms): 220 s on 8 vCPUs (Intel Xeon).", "search for a reaction's path, with the learned potential OrbMol-v2, 2 runs (20 atoms): 749 to 766 s each on 16 vCPUs (AMD EPYC).", "ωB97X-D3(BJ) saddle search and vibrations, and single points in four functionals, in PySCF (20 atoms): 2,112 s on 16 vCPUs (Intel Xeon).", "ωB97X-D3(BJ) relaxation of a complex, its vibrations, and single points in four functionals, in PySCF, 2 runs (20 atoms): 1,828 to 2,661 s each on 16 vCPUs (AMD EPYC).", "CCSD(T) in a triple-zeta basis, and MP2 in that and a quadruple-zeta one, in PySCF, 2 runs (6 atoms): 1,188 to 1,750 s each on 16 vCPUs (AMD EPYC, Intel Xeon).", "CCSD(T) in a triple-zeta basis, and MP2 in that and a quadruple-zeta one, in PySCF, 2 runs (14 atoms): 525 to 721 s each on 8 vCPUs (AMD EPYC, Intel Xeon)."]}